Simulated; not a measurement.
{"formula": "Ca5Ta4O15", "space_group": "P-3c1", "property": "lattice thermal conductivity", "of": {"temperature_K": 300}, "method": {"name": "the phonons' Boltzmann equation with three-phonon, four-phonon and isotope scattering, and wave-like tunnelling between branches, on forces from r²SCAN", "program": "The DFT code, phono3py 4.13 and FourPhonon 1.3, with our own scripts for the force constants", "known_error": "Our test against measurement left out runs that failed such a check."}, "notes": ["The crystal is taken as perfectly ordered, and any mixing of its elements on one kind of site, as in a solid solution, would usually lower the conductivity, and greatly if their masses differ widely.", "An element's sites are numbered in the order in which the structure lists them.", "Wavevectors q are in the reciprocal axes of the conventional cell.", "The values leave out spin–orbit coupling.", "The remaining notes are on the crystal's structure and ground state.", "In a wide-gap oxide of Ti, V, Nb, Ta, Mo or W, the gap in r²SCAN is typically 0 to 15% below the measured edge of absorption, by our tests."], "caution": "Some of these results are doubtful; see the notes after them.", "structure": {"cell": {"a": 5.506, "c": 22.698}, "sites": [["Ca", "2a", 0, 0, 0.25], ["Ca", "4d", "1/3", "2/3", 0.0194], ["Ca", "4d", "1/3", "2/3", 0.3671], ["Ta", "4c", 0, 0, 0.0927], ["Ta", "4d", "1/3", "2/3", 0.198], ["O", "6f", 0.4251, 0, 0.25], ["O", "12g", 0.0657, 0.3339, 0.444], ["O", "12g", 0.0823, 0.3248, 0.6549]], "relaxed_in": "r²SCAN", "starting_structure": "a guess, made by putting other elements into another crystal's structure, and relaxing or resizing it with learned potentials"}, "values": {"conductivity_W_per_m_K": null}, "ground_state": {"method": "r²SCAN", "program": "dft", "energy_above_hull_meV_per_atom": 3, "magnetic_order": "none"}, "notes_on_the_results": {"notes": ["The conductivity isn't settled, since the mesh of phonons is too coarse for it.", "The solution itself came to 3.14 W/(m K), as a mean over directions. That and the figures below may be far off, and count as no values. The force constants were fitted to the forces in 30 randomly displaced supercells, with Born charges found by perturbation theory with r²SCAN.", "By direction, the solution came to 3.17 W/(m K) in the plane of a and b, and 3.08 along c. These values by direction aren't settled, since the mesh of phonons is too coarse for them.", "The heat capacity is 2.60 MJ/(m³ K). In displacements as large as classical thermal motion's, the cubic forces are 14% of the harmonic ones. The strongest bonds set that figure, which says little of a loosely held atom. Over all the modes, most of which carry little heat, the phonons' widths are on average 3.0% of their frequencies. Four-phonon collisions make 9% of the scattering of those that carry the heat.", "Half of the heat is carried by phonons below 53 cm⁻¹, and nine tenths below 202, in a spectrum that reaches 878. Half is carried by free paths of over 27 nm, in modes that hold 0.71% of the heat capacity. Half is carried by phonons that are faster than 2.9 km/s, and half by those that live longer than 8.4 ps. These medians follow whichever modes still carry the heat, so more scattering can raise them.", "By frequency, in steps of 50 cm⁻¹ from zero, the shares of the heat are 28, 50, 7, 4, 3, 2 and 1%, with 4% above 350. By branch, counted from the lowest at each wavevector, the first 6 carry 21, 16, 16, 7, 5 and 7%, and the other 138 together 29%.", "These are the 8 modes with the largest shares of the heat on this mesh of 75 wavevectors, each with its number of equivalent wavevectors, its frequency, speed and lifetime, and their joint share: branch 1 at q = (1/5, 0, 0), ×6, 49 cm⁻¹, 3.2 km/s, 13 ps, 8.0%; branch 3 at q = (0, 0, 1/3), ×2, 27 cm⁻¹, 5.5 km/s, 50 ps, 6.6%; branch 6 at q = (0, 0, 1/3), ×2, 53 cm⁻¹, 4.6 km/s, 27 ps, 5.1%; branch 2 at q = (1/5, 0, 0), ×6, 51 cm⁻¹, 3.4 km/s, 7.3 ps, 4.9%; branch 1 at q = (0, 1/5, 1/3), ×6, 51 cm⁻¹, 3.2 km/s, 9.0 ps, 4.6%; branch 1 at q = (1/5, 0, 1/3), ×6, 49 cm⁻¹, 3.2 km/s, 8.4 ps, 4.4%; branch 2 at q = (1/5, 0, 1/3), ×6, 50 cm⁻¹, 2.9 km/s, 10 ps, 4.3%; branch 3 at q = (0, 1/5, 1/3), ×6, 55 cm⁻¹, 3.0 km/s, 9.2 ps, 4.2%. The modes nearest Γ also stand for the longer waves that the mesh misses, so their shares, and those of the lowest frequencies, depend on the mesh.", "It would be 12% higher without four-phonon scattering, 2% higher with one isotope of each element, and the same by relaxation times. Tunnelling between modes gives 26% of it, or 0.80 W/(m K), which is left out of the shares of the heat above. Our own correction for the longest sound waves, which phono3py's mesh samples poorly, gives 3% of the conductivity. In grains of 100 nm, whose walls scatter every phonon, it is 2.57 W/(m K), or 82% as much. Of the heat in those grains, tunnelling aside, half is carried below 61 cm⁻¹ and nine tenths below 251, and the lowest three branches carry 46%. Tunnelling isn't calculated again for the mean values without four-phonon scattering, with one isotope of each element and in grains, but is held at 0.80 W/(m K).", "By the fitted force constants, the lowest optical mode at Γ is 45 cm⁻¹, moving the atoms mostly perpendicular to c, with 63% of its kinetic energy on Ta (47% on Ta2 and 17% on Ta1), 25% on O (13% on O3) and 12% on Ca; and the lowest mode of the waves that double the cell, at A, is 27 cm⁻¹, moving the atoms mostly perpendicular to c, with 62% of its kinetic energy on Ta (33% on Ta2 and 29% on Ta1), 21% on O and 16% on Ca. Under 40 cm⁻¹ the fit can be off by tens of cm⁻¹, and can hide a weak instability.", "A separate calculation of its harmonic spectrum, by frozen waves, found no imaginary mode at its own wavevectors.", "The remaining notes are on the crystal's structure and ground state.", "Learned potentials relaxed some other structures of this formula and put them higher, and DFT didn't calculate them, so one may still be lower."]}, "run_times": {"this_property": ["Drawing of randomly displaced supercells: 3 s on 4 vCPUs (AMD EPYC).", "r²SCAN single point, 34 runs: from 22 s (144 atoms, 4 k-points) to 2.6 min (240 atoms, 4 k-points) on 16 vCPUs, summing to 31 min.", "r²SCAN DFPT permittivity and Born charges with their ground state (48 atoms, 16 k-points, further k-points of its own for the field's response): 59 s on 16 vCPUs (AMD EPYC).", "phono3py and FourPhonon, phonon Boltzmann transport with three-phonon scattering and randomly sampled four-phonon processes, after a fit of force constants to given forces (48 atoms, 75 three-phonon q-points): 8.3 min on 16 vCPUs (Intel Xeon).", "Together these used 11 vCPU-hours."]}}